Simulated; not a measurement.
{"formula": "Sr3Si5", "space_group": "Cmcm", "property": "plasma frequency and Fermi velocity", "method": {"name": "r²SCAN", "program": "The DFT code and BoltzTraP2 26.3.1", "known_error": "In our tests on 28 metals, its plasma frequencies missed the measured ones by 13% in the median and were mostly too high, most of all in the magnets Fe and FeSn, at 1.7 and 2.6 times the measured."}, "notes": ["BoltzTraP2 interpolated the bands from 648 irreducible k-points. The sums over the Fermi surface are at 300 K, without spin–orbit coupling. The plasma frequency is Drude's, unscreened. All electrons are taken to have one mean free path λ, which isn't calculated. Correlations that make electrons heavier are left out."], "structure": {"cell": {"a": 9.827, "b": 8.107, "c": 9.845}, "sites": [["Sr", "4c", 0, 0.1653, 0.25], ["Sr", "8e", 0.292, 0, 0], ["Si", "4c", 0, 0.5802, 0.25], ["Si", "8f", 0, 0.1982, 0.5735], ["Si", "8g", 0.1776, 0.7906, 0.25]], "relaxed_in": "r²SCAN", "starting_structure": "a guess, made by putting other elements into another crystal's structure, and relaxing or resizing it with learned potentials"}, "values": {"plasma_frequency_eV": 2.43, "rms_fermi_velocity_1e5_m_per_s": 3.73, "resistivity_times_mean_free_path_1e-16_ohm_m2": 32.8, "lowest_plasma_frequency_eV": 2.25, "highest_plasma_frequency_eV": 2.66, "resistivity_times_mean_free_path_along_best_axis_1e-16_ohm_m2": 28.6, "resistivity_times_mean_free_path_along_worst_axis_1e-16_ohm_m2": 38.4}, "ground_state": {"method": "r²SCAN", "program": "dft", "energy_above_hull_meV_per_atom": 32, "magnetic_order": "none"}, "notes_on_the_results": {"notes": ["The plasma frequency is 2.66 eV along c, 2.35 along b and 2.25 along a, with a root mean square of 2.43. On their own k-mesh, these sums have 0.40 states per eV and atom at the Fermi level.", "The resistivity times λ is 28.6 × 10⁻¹⁶ Ω m² along c, 32.8 along b and 38.4 along a, with a harmonic mean of 32.8.", "The remaining notes are on the crystal's structure and ground state.", "Another structure of this formula, one built by analogy with a form of Yb₃Si₅, in space group P-62m, lies 20 meV per atom below the crystal."]}, "run_times": {"this_property": ["r²SCAN single point with band energies, 7 runs (16 atoms, 108 k-points): from 10 s (bands at 42 k-points) to 31 s (bands at 103 k-points) on 16 vCPUs, summing to 2.5 min.", "BoltzTraP2, band interpolation and Boltzmann transport, 4 runs (16 atoms, 4 bands): from 3 s (42 irreducible k-points) to 6 s (648 irreducible k-points) on 4 vCPUs (AMD EPYC), summing to 15 s.", "Together these used 42 vCPU-minutes."]}}